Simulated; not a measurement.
{"film": "amorphous Ga–Zn oxide (Ga:Zn = 1:1)", "defect": "an oxygen vacancy", "series": "Oxygen vacancies in amorphous Ga–Zn oxide (Ga:Zn = 1:1), from site to site", "method": "Plane-wave PAW DFT in our DFT code, at the one k-point (¼, ¼, ¼) and at the film's own fixed lattice. r²SCAN found the structures, with the middle of a smooth cutoff at 330 eV in the searches and then at 540 eV. HSE06, DD-PBE0 and HISS are single points at those structures, at 510 eV. DD-PBE0 has 1/ε∞ = 0.306 of exact exchange, by the film's calculated ε∞, and HISS is a double range-separated hybrid. An even number of electrons was relaxed without spin, and then tested for a lower magnetic state in r²SCAN, but in the hybrids only at saddles with a narrow gap. \"HSE06, relaxed\" is no single point, but has each structure converged again in HSE06. At each charge DFT relaxed starting structures about the site, and for a full shell that stayed there a learned potential proposed more. The lowest form at the site was taken, which needn't be the lowest in the cell. Where hops were searched, it then settled, step by step, into any lower minimum that it reaches with its electrons kept, either over less than 0.2 eV or, if that minimum is no hop away, by a way no higher than its lowest hop. Values are for the settled form unless they say otherwise. A vacancy lies at that O site of the perfect film which is left over when all O are matched to those by the least movement, so it can move while trapped electrons stay on some of the same metals. An ionised one often settles at another site, and its main level then includes that move. Annealing, which wasn't done, would let an ionised one find lower sites and the glass close up further about it, and so raise its levels. A hop moves an O or H by over 1.5 Å to another site, or changes what an H is bonded to. It keeps any trapped electrons at every minimum and saddle on its way, and in r²SCAN has a barrier back of at least 0.15 eV. Its barrier is r²SCAN's highest saddle over the start, with no zero-point energy or correction for images. Where it has several, those within 0.1 eV of that one were tested too, and some lower ones, as where its prefactor is large. Its rate adds the waiting time over any of them that lengthens the wait by a quarter or more in some method. An untested one may still be the slowest. A rate is along that one way, and counts no time in any minimum but the start. A hop's end may fall further. A single hop may be undone, so these aren't the activation energies of diffusion. Climbing-image nudged elastic bands (NEBs) ran towards the likeliest neighbouring minima. A saddle was sought at each hump, and any that converged was relaxed down both sides, until saddles, or NEBs with no hump, joined the two ends, or a few rounds had run. The lowest hops found are given, with each sort of end in turn. Rates are from harmonic transition-state theory with quantum modes and no thermal expansion, times Skodje and Truhlar's tunnelling factor for a parabolic barrier. A prefactor is one saddle's rate divided by exp(−barrier/kT), so it includes the zero-point energy, which the barrier leaves out. Every method's rate has r²SCAN's prefactor, in which any other mode within 15 cm⁻¹ of zero counts as 15. The modes are the whole cell's, at the lower cutoff. Structures and charges are r²SCAN's. In, Ga and Zn count as bonded to O within 2.65, 2.35 and 2.5 Å, and to H within 2.45, 2.2 and 2.25. A bond to O is broken or made if it passes that by 0.15 Å on both sides. Coordinates are in Å from the O, the vacant site, the H or the middle of two H.", "film's_making": "The film is modelled by 8 cubic, periodic and stoichiometric cells of 162 atoms, with no surface and no hydrogen of their own. A learned potential cooled each from a melt, at 10 K/ps from 1,900 to 700 K, at no pressure. r²SCAN relaxed the cells to zero pressure, though a cube keeps a shear stress of about 1 GPa, and aged them: it put a vacancy (neutral, and +2) or a proton at each O, or a hydride beside each metal atom, relaxed, undid that and relaxed again, and kept any form that was over 0.04 eV lower with no O–O or metal–metal bond. A wider search can still find lower ones. A sputtered or ALD film isn't made so, and its structure may differ.", "known_errors": "At 34 sites r²SCAN's search was repeated with twice the effort and another seed. Of their 50 lowest barriers, 37 stayed within 0.05 eV. The rest moved by a median of 24%, and three several-fold, mostly as the defect began in another form. At the full cutoff and with opposite finite differences, 12 hops' r²SCAN prefactors moved by 0.08 of a decade (root mean square; 20%), but the harmonic approximation itself wasn't tested. Converged again in cells eight times as large, in r²SCAN at the lower cutoff, 61 barriers moved by 0.10 eV (root mean square; 12% of their mean), and most where the defect rearranges the film widely. Nine more had saddles whose filled level lay over r²SCAN's conduction edge or within 0.3 eV of it, and at least four of those ionised. Even with their electrons kept at the defect, the nine fell by 25% on average (17% in HSE06 at those structures), and two by over 75%. At the same structures, 31 r²SCAN barriers differed in VASP by 0.05 eV (root mean square; 6%). Against the RPA at the same structures, 36 barriers of defects with H were on average 12% lower in r²SCAN, and 7 to 8% in HSE06 and DD-PBE0, while HISS's scattered by 12%. For 24 of bare vacancies, the root mean square difference was 5% in HSE06 and DD-PBE0, 10% in r²SCAN and 14% in HISS. ", "lab_check": "We found no measured barrier or rate that is known to be this defect's, so these values are unchecked. Models of films' anneals and transistors' drift that were built on like calculations have missed their tests against measurements.", "cell": {"atoms": "Ga36 Zn36 O90", "side_Å": 12.69, "film's_density_g/cm³": 5.17}, "site": "cell 7, site 82 (GaZn2), an O that was chosen at random, apart from its cell's others", "charges": [{"charge": "+2", "start": {"vacant_O_site_in_the_perfect_film,_which_isn't_the_chosen_one": {"its_metals_(and_how_many_O_each_has)": "Ga at 1.88 Å (5 O), Ga at 1.89 Å (4 O), Zn at 1.95 Å (5 O), Zn at 2.47 Å (5 O)", "Bader_charge_e": -1.31, "electron's_potential_energy_over_the_mean_at_O_eV": 0.32}}, "search": "20 relaxations at neighbouring places, 81 NEBs and 84 saddles, after pooling with another search in this cell", "hops": [{"hop": "the vacancy moves", "saddles_on_the_way": 1, "film's_change": {"furthest_move": "O by 1.51 Å", "move_over_0.5_Å": "2 O and 1 Zn", "bonds_broken": "2 Ga–O and 3 Zn–O", "bonds_made": "1 Ga–O and 1 Zn–O"}, "saddle": {"its_unstable_mode_moves_most": "O", "moving_O's_metals": "Ga at 1.82 Å (4 O), Zn at 1.92 Å (4 O)", "atoms_within_3.5_Å_of_the_moving_O_xyz": "O 0.00 0.00 0.00; Ga -0.59 1.22 -1.20; Zn -0.43 -0.87 1.66; Ga -1.28 -1.89 -0.82; Zn 1.41 -0.72 -2.14; O -0.49 -2.65 0.73; Zn 2.53 1.04 0.78; O 0.75 1.19 -2.48; O -0.84 2.73 -0.15; O -2.72 -0.51 -0.76; O -0.27 -1.70 -2.33; O 2.77 0.24 -1.04; O 1.13 -1.07 2.82; O -2.32 -0.51 2.27; Ga -0.47 2.89 1.64", "imaginary_wavenumber_cm⁻¹": 146}, "end": {"metals_about_the_emptied_site": "Ga2Zn2"}, "end_over_the_start_eV": {"r²SCAN": 0.64, "HSE06": 0.58, "DD-PBE0": 0.55, "HISS": 0.51, "HSE06, relaxed": 0.58}, "barrier_eV": {"r²SCAN": 0.86, "HSE06": 0.83, "DD-PBE0": 0.83, "HISS": 0.83, "HSE06, relaxed": 0.83}, "barrier's_range_across_methods": {"eV": 0.03, "percent_of_their_mean": 4}, "zero-point_change_eV": 0.0, "rates": {"100 °C": {"prefactor_THz": 7.7, "log10_of_the_rate_per_second": {"r²SCAN": 1.2, "HSE06": 1.6, "DD-PBE0": 1.6, "HISS": 1.6, "HSE06, relaxed": 1.6}, "range_in_decades": 0.4}, "250 °C": {"prefactor_THz": 8.0, "log10_of_the_rate_per_second": {"r²SCAN": 4.6, "HSE06": 4.9, "DD-PBE0": 4.9, "HISS": 4.9, "HSE06, relaxed": 4.9}, "range_in_decades": 0.3}, "400 °C": {"prefactor_THz": 8.1, "log10_of_the_rate_per_second": {"r²SCAN": 6.5, "HSE06": 6.7, "DD-PBE0": 6.7, "HISS": 6.7, "HSE06, relaxed": 6.7}, "range_in_decades": 0.2}}}, {"hop": "the vacancy moves", "saddles_on_the_way": 5, "at_the_highest": "a rearrangement on the way", "film's_change": {"furthest_move": "O by 1.62 Å", "move_over_0.5_Å": "6 O, 2 Ga and 1 Zn", "bonds_broken": "4 Ga–O and 2 Zn–O", "bonds_made": "2 Ga–O and 2 Zn–O"}, "saddle": {"its_unstable_mode_moves_most": "Zn", "moving_O's_metals": "Ga at 1.85 Å (4 O), Ga at 1.92 Å (4 O), Zn at 1.97 Å (5 O)", "atoms_within_3.5_Å_of_the_moving_O_xyz": "O 0.00 0.00 0.00; Ga 0.01 1.85 -0.08; Ga 1.30 -0.57 1.29; Zn -0.34 -1.79 -0.74; O 1.07 1.93 1.41; O 1.43 -2.19 0.29; Zn -2.63 0.77 0.55; O -1.73 2.31 0.23; O -2.09 -2.33 0.16; O -1.00 -1.43 -2.71; O 0.82 -1.32 2.87; O 0.71 2.96 -1.37; O 3.02 0.13 1.41; Zn -2.30 -1.64 1.97", "imaginary_wavenumber_cm⁻¹": 60}, "end": {"metals_about_the_emptied_site": "GaZn2"}, "end_over_the_start_eV": {"r²SCAN": 0.83, "HSE06": 0.77, "DD-PBE0": 0.77, "HISS": 0.76, "HSE06, relaxed": 0.77}, "barrier_eV": {"r²SCAN": 1.11, "HSE06": 1.1, "DD-PBE0": 1.1, "HISS": 1.12, "HSE06, relaxed": 1.1}, "barrier's_range_across_methods": {"eV": 0.02, "percent_of_their_mean": 2}, "zero-point_change_eV": 0.03, "other_saddles_that_slow_it": [{"over_r²SCAN's_highest_eV": {"r²SCAN": -0.01, "HSE06": -0.05, "DD-PBE0": -0.07, "HISS": -0.11}, "imaginary_wavenumber_cm⁻¹": 67, "zero-point_change_eV": 0.03, "prefactor_THz": {"100 °C": 2.9, "250 °C": 3.8, "400 °C": 4.3}}], "rates": {"100 °C": {"prefactor_THz": 2.3, "log10_of_the_rate_per_second": {"r²SCAN": -2.9, "HSE06": -2.5, "DD-PBE0": -2.5, "HISS": -2.7, "HSE06, relaxed": -2.5}, "range_in_decades": 0.3}, "250 °C": {"prefactor_THz": 2.8, "log10_of_the_rate_per_second": {"r²SCAN": 1.5, "HSE06": 1.8, "DD-PBE0": 1.8, "HISS": 1.7, "HSE06, relaxed": 1.8}, "range_in_decades": 0.3}, "400 °C": {"prefactor_THz": 3.1, "log10_of_the_rate_per_second": {"r²SCAN": 4.0, "HSE06": 4.2, "DD-PBE0": 4.2, "HISS": 4.1, "HSE06, relaxed": 4.2}, "range_in_decades": 0.2}}, "notes": ["Its rates count the other saddle given too, while the barrier and the prefactor beside them are those of r²SCAN's highest alone. A height over it is from single points at both saddles, as the search left them, with spin tested only at a narrow gap. Relaxed HSE06 takes HSE06's."]}, {"hop": "the vacancy moves", "saddles_on_the_way": 7, "at_the_highest": "a rearrangement on the way", "film's_change": {"furthest_move": "O by 3.82 Å", "move_over_0.5_Å": "7 O, 1 Zn and 2 Ga", "bonds_broken": "7 Ga–O and 5 Zn–O", "bonds_made": "5 Ga–O and 7 Zn–O"}, "saddle": {"its_unstable_mode_moves_most": "Ga", "moving_O's_metals": "Ga at 1.91 Å (4 O), Ga at 1.92 Å (4 O), Zn at 2.02 Å (5 O)", "atoms_within_3.5_Å_of_the_moving_O_xyz": "O 0.00 0.00 0.00; Ga 0.43 -1.57 1.00; Ga -1.17 1.46 0.41; Zn 1.17 -0.21 -1.64; O 2.19 -0.90 1.37; O -2.41 0.67 1.43; O -1.29 2.51 -1.02; O -0.08 -1.34 2.78; O 2.79 1.40 -0.74; O 0.83 -1.95 -2.65; Ga 3.12 0.83 1.14; O 0.81 0.94 -3.20; O -3.23 0.01 -1.17; Zn -1.63 -0.09 3.05; Zn -0.67 1.98 -2.77; O 0.46 -3.36 0.79"}, "end": {"metals_about_the_emptied_site": "Ga3"}, "end_over_the_start_eV": {"r²SCAN": 1.13, "HSE06": 1.05, "DD-PBE0": 1.0, "HISS": 0.98, "HSE06, relaxed": 1.04}, "barrier_eV": {"r²SCAN": 1.75, "HSE06": 1.75, "DD-PBE0": 1.76, "HISS": 1.83, "HSE06, relaxed": 1.73}, "barrier's_range_across_methods": {"eV": 0.1, "percent_of_their_mean": 6}, "notes": ["It has no rates, as the start or the saddle has another imaginary mode, or the saddle none."]}]}, {"charge": "0", "start": {"vacant_O_site_in_the_perfect_film": {"its_metals_(and_how_many_O_each_has)": "Ga at 1.84 Å (4 O), Zn at 1.94 Å (4 O), Zn at 1.99 Å (5 O)", "Bader_charge_e": -1.28, "electron's_potential_energy_over_the_mean_at_O_eV": 0.25}, "trapped_electrons": {"of_the_highest_filled_level": "Ga with 3 O has 22% (and gains 0.70 e), Zn with 3 O has 19% (and gains 0.43 e)", "closest_of_those_metals": "Ga–Zn at 2.56 Å, against 3.11 in the perfect film"}}, "search": "14 relaxations at neighbouring places, 16 NEBs and 20 saddles", "ionising": "It can give electrons to the conduction band. In r²SCAN the lowest such way found has its top 0.83 eV over the start. That is only an upper bound, and has no rate, since the band lies well over its true edge at this k-point. That way is lower than any hop that was found at this charge, so in r²SCAN it would probably ionise first.", "hops": [{"hop": "the vacancy moves", "saddles_on_the_way": 3, "at_the_highest": "a rearrangement on the way", "film's_change": {"furthest_move": "O by 1.84 Å", "move_over_0.5_Å": "3 O, 1 Ga and 1 Zn", "bonds_broken": "2 Ga–O and 1 Zn–O", "bonds_made": "1 Ga–O and 1 Zn–O"}, "saddle": {"its_unstable_mode_moves_most": "Ga", "moving_O's_metals": "Ga at 1.80 Å (3 O), Zn at 1.89 Å (3 O), Zn at 1.94 Å (4 O)", "atoms_within_3.5_Å_of_the_moving_O_xyz": "O 0.00 0.00 0.00; Ga 1.30 0.36 1.19; Zn -1.26 -1.38 -0.31; Zn 0.07 0.93 -1.70; O -0.99 -0.49 -2.65; O 1.25 -2.73 -0.48; O 1.46 2.12 1.80; O 1.29 -0.39 2.84; O -1.59 2.00 -1.84; O -1.13 2.71 1.20; Ga -2.15 -1.22 2.11; O -3.13 -0.94 -1.07", "imaginary_wavenumber_cm⁻¹": 123}, "end": {"trapped_electrons": {"of_the_highest_filled_level": "Ga with 3 O has 25% (and gains 0.84 e), Zn with 3 O has 16% (and gains 0.30 e)", "closest_of_those_metals": "Ga–Zn at 2.41 Å, against 3.05 in the perfect film"}, "metals_about_the_emptied_site": "Ga2Zn"}, "end_over_the_start_eV": {"r²SCAN": 0.27, "HSE06": 0.3, "DD-PBE0": 0.31, "HISS": 0.27, "HSE06, relaxed": 0.3}, "barrier_eV": {"r²SCAN": 1.53, "HSE06": 1.75, "DD-PBE0": 1.78, "HISS": 1.8, "HSE06, relaxed": 1.58}, "barrier's_range_across_methods": {"eV": 0.27, "percent_of_their_mean": 16}, "zero-point_change_eV": -0.02, "rates": {"100 °C": {"prefactor_THz": 20.0, "log10_of_the_rate_per_second": {"r²SCAN": -7.3, "HSE06": -10.3, "DD-PBE0": -10.8, "HISS": -11.0, "HSE06, relaxed": -8.1}, "range_in_decades": 3.7}, "250 °C": {"prefactor_THz": 19.0, "log10_of_the_rate_per_second": {"r²SCAN": -1.4, "HSE06": -3.6, "DD-PBE0": -3.9, "HISS": -4.0, "HSE06, relaxed": -2.0}, "range_in_decades": 2.6}, "400 °C": {"prefactor_THz": 18.0, "log10_of_the_rate_per_second": {"r²SCAN": 1.8, "HSE06": 0.2, "DD-PBE0": -0.1, "HISS": -0.2, "HSE06, relaxed": 1.4}, "range_in_decades": 2.0}}, "notes": ["At the saddle, in r²SCAN, HSE06, DD-PBE0 and HISS, two electrons are unpaired, though the structure was found without spin.", "At the saddle, the program warns of unconfirmed_state in HSE06, DD-PBE0 and HISS."]}]}], "note_on_the_runs": "A run of rough relaxations has up to four, with the time of all and the steps of the longest.", "run_times": ["rough r²SCAN relaxations of a search, in our DFT code, 11 runs (161 atoms): 137 to 1,341 s each on 4 vCPUs (AMD EPYC, Intel Xeon).", "rough r²SCAN bands, with their saddles and descents, in our DFT code, 44 runs (161 atoms): 189 to 4,886 s each on 4 vCPUs (AMD EPYC, Intel Xeon).", "rough r²SCAN bands, with their saddles and descents, in our DFT code, 53 runs (161 atoms): 102 to 1,467 s each on 8 vCPUs (AMD EPYC, AMD EPYC 9755, Intel Xeon).", "a rough r²SCAN saddle and its descents, in our DFT code, 3 runs (161 atoms): 211 to 263 s each on 4 vCPUs (AMD EPYC).", "r²SCAN saddle search and single point, in our DFT code, 5 runs (161 atoms): 196 to 1,517 s each on 8 vCPUs (AMD EPYC, Intel Xeon).", "single points in HSE06, DD-PBE0, HISS, with the search for lower states, in our DFT code, 8 runs (161 atoms): 36 to 204 s each on one H100.", "HSE06 saddle search and single point, in our DFT code, 4 runs (161 atoms): 24 to 109 s each on one H100.", "r²SCAN relaxation and single point, in our DFT code, 4 runs (161 atoms): 247 to 328 s each on 8 vCPUs (AMD EPYC 9755, Intel Xeon).", "HSE06 relaxation and single point, in our DFT code, 4 runs (161 atoms): 21 to 24 s each on one H100.", "the whole cell's rough r²SCAN force constants, by finite differences, in our DFT code, 7 runs (161 atoms): 148 to 205 s each on one H100.", "single points in r²SCAN, HSE06, DD-PBE0, HISS, with the search for lower states, in our DFT code, 2 runs (161 atoms): 43 to 60 s each on one H100."]}